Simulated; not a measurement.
{"series": "The ideal strength of Co2Si-type crystals in tension along [1 0 0]", "what_changes": "the crystal", "about": "These values are gathered from the members' own records, and the series may have further members that aren't given here. A pair of members is compared in the methods that have both. The methods disagree on it if two put it in opposite orders, each by more than any stated margin, and it's otherwise too close to tell if one is within that margin. Signs are counted likewise. A percentage is null where the mean size is within the margin. Agreement between methods doesn't show that they're right.", "quantities": [{"quantity": "the peak stress, in GPa", "methods_and_checks": ["The ideal strength is the first peak of the true stress against the engineering strain, along a path that keeps the cell's periodicity and the symmetry that the load leaves. It is an upper bound for a crystal with no defects, and real ones usually fail far below it. Each functional followed its own path in VASP 6.6.1 (a patched build). On the cases calculated so far, the main method missed its check against published measurements, most of them taken from abstracts or at second hand: the limit in tension should be at least the strength of the best whiskers, nanowires and sheets, and was 2.4 times that at the median of 31 axes. But it was over 10% below in 5, mostly fcc metals along [1 1 0], whose measurements are themselves doubtful. Over all, the order was right in 84% of the pairs whose measurements differ by over 30%."], "members": [{"member": "Co2Si-type Ni2Si", "r2SCAN": 4.74, "PBEsol": 5.95, "RPBE": 3.15}, {"member": "Co2Si-type Rh2Si", "r2SCAN": 11.8, "PBEsol": 14.1, "RPBE": 11.1}], "agreement": {"margin": 0.2, "all methods": {"on_each_member's_sign": {"agree": 2, "disagree": 0}, "on_each_pair's_order": {"agree": 1, "disagree": 0}}, "PBEsol against r2SCAN": {"on_each_member's_sign": {"agree": 2, "disagree": 0}, "on_each_pair's_order": {"agree": 1, "disagree": 0}, "mean_difference": 1.75, "mean_absolute_difference_as_percent_of_the_mean_size": 21.2, "mean_absolute_difference_in_changes_between_members_as_percent_of_their_mean_size": 15.4}, "RPBE against r2SCAN": {"on_each_member's_sign": {"agree": 2, "disagree": 0}, "on_each_pair's_order": {"agree": 1, "disagree": 0}, "mean_difference": -1.15, "mean_absolute_difference_as_percent_of_the_mean_size": 13.8, "mean_absolute_difference_in_changes_between_members_as_percent_of_their_mean_size": 12.6}}}, {"quantity": "the strain at the peak, in per cent", "methods_and_checks": ["The ideal strength is the first peak of the true stress against the engineering strain, along a path that keeps the cell's periodicity and the symmetry that the load leaves. It is an upper bound for a crystal with no defects, and real ones usually fail far below it. Each functional followed its own path in VASP 6.6.1 (a patched build). On the cases calculated so far, the main method missed its check against published measurements, most of them taken from abstracts or at second hand: the limit in tension should be at least the strength of the best whiskers, nanowires and sheets, and was 2.4 times that at the median of 31 axes. But it was over 10% below in 5, mostly fcc metals along [1 1 0], whose measurements are themselves doubtful. Over all, the order was right in 84% of the pairs whose measurements differ by over 30%."], "members": [{"member": "Co2Si-type Ni2Si", "r2SCAN": 6.6, "PBEsol": 7.5, "RPBE": 6.2}, {"member": "Co2Si-type Rh2Si", "r2SCAN": 18.8, "PBEsol": 22.5, "RPBE": 20.0}], "agreement": {"margin": 2.0, "all methods": {"on_each_member's_sign": {"agree": 2, "disagree": 0}, "on_each_pair's_order": {"agree": 1, "disagree": 0}}, "PBEsol against r2SCAN": {"on_each_member's_sign": {"agree": 2, "disagree": 0}, "on_each_pair's_order": {"agree": 1, "disagree": 0}, "mean_difference": 2.3, "mean_absolute_difference_as_percent_of_the_mean_size": 18.1, "mean_absolute_difference_in_changes_between_members_as_percent_of_their_mean_size": 23.0}, "RPBE against r2SCAN": {"on_each_member's_sign": {"agree": 2, "disagree": 0}, "on_each_pair's_order": {"agree": 1, "disagree": 0}, "mean_difference": 0.4, "mean_absolute_difference_as_percent_of_the_mean_size": 6.3, "mean_absolute_difference_in_changes_between_members_as_percent_of_their_mean_size": 13.1}}}]}